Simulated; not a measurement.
{"formula": "Sc3Ag3Sb4", "space_group": "I-43d", "property": "effective masses", "method": {"name": "r²SCAN without spin–orbit coupling or phonons, as the bare bands' conductivity masses, averaged over each edge's carriers at 300 K", "program": "The DFT code and BoltzTraP2 26.3.1", "known_error": "In our tests against HSE06 with spin–orbit coupling, r²SCAN's mean masses were 8% off for the electrons of 12 semiconductors and 13% off for the holes of nine, which were mostly too light."}, "notes": ["The distance to the next band is the least at one k-point, among the states within 0.1 eV of the edge.", "Spin–orbit coupling on its heavy atoms can change the masses markedly.", "Coordinates of k are in the reciprocal axes of the conventional cell."], "caution": "The crystal's structure or ground state is in some doubt; see the notes after the results.", "structure": {"cell": {"a": 9.662}, "sites": [["Sc", "12a", 0.375, 0, 0.25], ["Ag", "12b", 0.875, 0, 0.25], ["Sb", "16c", 0.0894, 0.0894, 0.0894]], "relaxed_in": "r²SCAN", "starting_structure": "a guess, made by putting other elements into a known structure and scaling its cell"}, "values": {"electron_mass_mₑ": 0.41, "electron_density_of_states_mass_mₑ": 0.62, "effective_density_of_conduction_states_at_300_K_per_cm3": 1.2e+19, "conduction_bottom_at": "Γ", "distance_to_the_next_conduction_band_eV": 0.0, "hole_mass_mₑ": 0.92, "hole_density_of_states_mass_mₑ": 4.5, "effective_density_of_valence_states_at_300_K_per_cm3": 2.4e+20, "valence_top_at": "near k = (0.29, 0.29, 0)", "distance_to_the_next_valence_band_eV": 0.0}, "ground_state": {"method": "r²SCAN", "program": "dft", "energy_above_hull_meV_per_atom": 221, "magnetic_order": "none"}, "notes_on_the_results": {"notes": ["Two bands meet at the conduction bottom, to within 5 meV.", "The remaining notes are on the crystal's structure and ground state.", "Without spin–orbit coupling, a narrow gap in r²SCAN of a compound of Sb, Te, Hg or Tl can be too wide as well as too narrow."]}, "run_times": {"this_property": ["r²SCAN single point with band energies, 2 runs (20 atoms, 4×4×4 k-mesh): 25 s (bands at 1 k-point) and 37 s (bands at 10 k-points) on 4 vCPUs (Intel Xeon).", "r²SCAN single point with band energies, 5 runs (20 atoms, 4×4×4 k-mesh): from 40 s (bands at 65 k-points) to 1.8 min (bands at 320 k-points) on 16 vCPUs, summing to 6.5 min.", "BoltzTraP2, band interpolation and Boltzmann transport (20 atoms, 7 bands, 473 irreducible k-points): 6 s on 4 vCPUs (Intel Xeon).", "Together these used 1.8 vCPU-hours."]}}